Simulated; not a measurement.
{"property": "nucleation of a metal on a surface: a small cluster, flat against heaped", "metal": "Al", "atoms": 2, "substrate": "Ta(110)", "series": ["Al clusters on Ta(110), by the number of atoms", "Clusters of 2 atoms on Ta(110), by the metal", "Clusters of 2 Al atoms, by the substrate"], "slab": "The slab was cut from the bulk crystal, and its lowest 48 atoms are held. Its cell has 96 atoms.", "method": "Plane-wave PAW DFT, with a dipole correction, a 3×3 k-mesh and 0.15 eV of Gaussian smearing, from which the energies are extrapolated to none. r²SCAN+rVV10 (cutoff 450 eV) chose the structures. RPBE (420 eV) and PBEsol (420 eV) relaxed those again wherever they give a value, with no wider search. Each of these has its own lattice constant. In the DFT code each final energy had a search for lower electronic states with collinear spins, which doesn't try every magnetic order. There is no spin–orbit, zero-point or thermal term, and no vibrations were calculated. The free atom is in each method's lowest state, which needn't be the real atom's.", "search": "The learned potentials PET-MAD-S v1.6.0 and PET-OMat-S v1.0.0 (with D3) relaxed 200 random, grown and altered starts, and any that split or came within 4.3 Å of its periodic image was dropped. r²SCAN+rVV10 at 450 eV on a 2×2 k-mesh shifted off Γ began to relax 4 of their low structures, and went on with 1, of which 1 had the full settings. A potential also chose some of the relaxations' steps, but every structure here ends on DFT's own forces (at most 0.06 eV/Å, or 0.08 in the other relaxed methods).", "definitions": "A cluster is heaped if an atom sits on top of others, or stands over 1.2 Å above one and clearly further from the slab, so an upright one counts. Any other is called flat, and can be tilted, puckered or even three-dimensional. Either may be a saddle. One under which a bond of the slab has parted counts apart, as reacted. Reactions, alloying and defects weren't searched for. But for their difference, the energies are of the lower of flat and heaped, and a positive binding is a gain.", "known_errors": "This method missed our own marks against measurements. In r²SCAN+rVV10, dimers' binding on metals had a median error of 47% (0.09 eV; always guessing the measured median gives 34%), too strong in 6 of 14, with the right sign in 10 of 11 changes over 0.1 eV. Lone atoms' binding, nearly all on metals, had a median error of 26% (0.53 eV; always guessing the measured median gives 15%), too strong in 21 of 26, with the right sign in 48 of 62 changes over 0.1 eV. Whether the flat cluster of six is the lower gave the observed wetting in 50 of 59 pairs, and wrongly said 'wets' in 9 and 'does not wet' in 0, while guessing that metals alone are wetted gets 50. No nitride, silica or passivated face was among these. A search of twice the effort from another seed, on 25 random pairs of this sort, ended over 0.1 eV lower for 8 of 129 structures and as much higher for 1 (by at most 1.2 eV, or 11% of that one's binding against free atoms). It found 6 forms that the first hadn't, and missed 3. With a denser mesh (and a metal one layer thicker) or a wider sheet, the binding per atom of 12 clusters of four against free atoms moved by at most 0.09 eV (2%). Heaped less flat moved by at most 0.11 eV (10% of its mean size), but for one case whose new search missed the lowest heap, by 2.0 eV.", "energies_eV": {"binding per atom, against lone adatoms": {"r²SCAN+rVV10": 0.17, "RPBE": 0.16, "PBEsol": 0.18}, "binding of the last atom, against a lone adatom": {"r²SCAN+rVV10": 0.33, "RPBE": 0.32, "PBEsol": 0.36}, "energy per atom over the bulk metal": {"r²SCAN+rVV10": -0.4, "RPBE": -0.3, "PBEsol": -0.26}, "binding per atom, against free atoms": {"r²SCAN+rVV10": 4.14, "RPBE": 3.46, "PBEsol": 4.07}}, "agreement_on_the_sign": {"binding per atom, against lone adatoms": "all 3 methods agree"}, "forms_not_found": {"heaped": "The potentials' search gave no heaped structure, so DFT tried none."}, "structures_in_r²SCAN+rVV10": {"surface_cell_ang": [[11.41, -8.07], [7.61, 10.76]], "flat": {"shape": "a line", "raised_atoms": 0, "distances_between_neighbours_ang": [2.68], "each_atom's_nearest_in_the_slab_ang": ["Ta 2.63, Ta 2.66, Ta 2.91, Ta 3.01", "Ta 2.63, Ta 2.66, Ta 2.91, Ta 3.02"], "heights_over_the_clean_slab's_highest_atom_but_H_ang": [1.91, 1.91], "largest_move_of_a_slab_atom_but_H_ang": 0.24, "bader_charge_e": 0.23, "atoms'_Hirshfeld_moments_muB": [0.0, 0.0], "moment_of_the_cell_muB": 0.0, "work_function_eV": 4.75, "binding_within_the_cluster_lifted_off_and_frozen_eV": 1.63, "binding_of_that_frozen_cluster_to_the_slab_eV": 6.65, "distance_to_its_periodic_image_ang": 11.6, "atoms_from_its_middle_ang": ["Al -0.33 1.30 0.00", "Al 0.33 -1.30 0.00"], "nearest_slab_atoms_ang": ["Ta -0.54 -2.85 -1.93", "Ta 0.54 2.85 -1.93", "Ta -1.60 -0.14 -1.84", "Ta 1.61 0.14 -1.84", "Ta -2.31 2.66 -1.83", "Ta 2.31 -2.66 -1.83"]}}, "lone_adatom": {"binding_against_the_free_atom_eV": {"r²SCAN+rVV10": 3.97, "RPBE": 3.3, "PBEsol": 3.89}, "in_r²SCAN+rVV10": {"each_atom's_nearest_in_the_slab_ang": ["Ta 2.61, Ta 2.61, Ta 2.94, Ta 2.94"], "heights_over_the_clean_slab's_highest_atom_but_H_ang": [1.88], "largest_move_of_a_slab_atom_but_H_ang": 0.15, "bader_charge_e": 0.15, "atoms'_Hirshfeld_moments_muB": [0.0], "moment_of_the_cell_muB": 0.0, "work_function_eV": 4.83}}, "free_atom's_unpaired_electrons": {"r²SCAN+rVV10": 1.0, "RPBE": 1.0, "PBEsol": 1.0}, "bulk_metal_cohesive_energy_eV": {"r²SCAN+rVV10": 3.74, "RPBE": 3.16, "PBEsol": 3.81}, "clean_slab_in_r²SCAN+rVV10": {"work_function_eV": 4.99}, "run_times": ["search for a cluster's structures on the learned potential PET-MAD-S v1.6.0, 2 runs (97 to 98 atoms): 96 to 189 s each on 8 vCPUs (AMD EPYC, Intel Xeon).", "search for a cluster's structures on the learned potential PET-OMat-S v1.0.0, 2 runs (97 to 98 atoms): 112 to 174 s each on 8 vCPUs (Intel Xeon).", "r²SCAN+rVV10 points of a first look at a cluster (first steps chosen on PET-MAD-S v1.6.0, corrected to them), in the DFT code, 3 runs (97 to 98 atoms): 390 to 442 s each on 8 vCPUs (AMD EPYC).", "r²SCAN+rVV10 points of a first look at a cluster (first steps chosen on PET-OMat-S v1.0.0, corrected to them), in the DFT code, 3 runs (97 to 98 atoms): 405 to 438 s each on 8 vCPUs (AMD EPYC, Intel Xeon).", "r²SCAN+rVV10 points that relax a cluster, with the search for lower states (first steps chosen on PET-MAD-S v1.6.0, corrected to them), in the DFT code, 2 runs (97 to 98 atoms): 2,407 to 3,639 s each on 32 vCPUs (Intel Xeon).", "RPBE points that relax a cluster, with the search for lower states (first steps chosen on PET-MAD-S v1.6.0, corrected to them), in the DFT code, 2 runs (97 to 98 atoms): 367 to 775 s each on 32 vCPUs (AMD EPYC, AMD EPYC 9755).", "PBEsol points that relax a cluster, with the search for lower states (first steps chosen on PET-MAD-S v1.6.0, corrected to them), in the DFT code, 2 runs (97 to 98 atoms): 604 to 897 s each on 32 vCPUs (Intel Xeon).", "r²SCAN+rVV10 single points of a cluster lifted off its slab, with the search for lower states, in the DFT code (2 atoms): 212 s on 8 vCPUs (AMD EPYC).", "r²SCAN+rVV10 relaxation of a bulk metal in the DFT code, 2 runs (1 atoms): 7 to 12 s each on 8 vCPUs (AMD EPYC).", "r²SCAN+rVV10 relaxation of a clean slab (96 atoms): 1,043 s on 32 vCPUs (AMD EPYC).", "test of whether clusters break a slab's bonds, on the learned potential PET-MAD-S v1.6.0 (100 atoms): 114 s on 4 vCPUs (AMD EPYC).", "test of whether clusters break a slab's bonds, on the learned potential PET-OMat-S v1.0.0 (100 atoms): 97 s on 4 vCPUs (AMD EPYC).", "relaxation of a cluster on the slab, with no result as it ran out of memory, 2 runs: 590 to 771 s each on 8 vCPUs (AMD EPYC, Intel Xeon).", "r²SCAN+rVV10 points of a first look at a cluster (first steps chosen on PET-OMat-S v1.0.0, corrected to them), in the DFT code (97 atoms): 228 s on 16 vCPUs (AMD EPYC).", "r²SCAN+rVV10 points that relax a cluster (first steps chosen on PET-OMat-S v1.0.0, corrected to them), in the DFT code (97 atoms): 692 s on 8 vCPUs (Intel Xeon).", "r²SCAN+rVV10 points that relax a cluster (first steps chosen on PET-OMat-S v1.0.0, corrected to them), in the DFT code (97 atoms): 580 s on 16 vCPUs (AMD EPYC).", "RPBE relaxation of a bulk metal in the DFT code, 2 runs (1 atoms): 6 to 9 s each on 8 vCPUs (AMD EPYC).", "RPBE relaxation of a clean slab, 2 runs (96 atoms): 118 to 890 s each on 16 vCPUs (AMD EPYC).", "PBEsol relaxation of a bulk metal in the DFT code, 2 runs (1 atoms): 5 to 8 s each on 8 vCPUs (AMD EPYC).", "PBEsol relaxation of a clean slab, 2 runs (96 atoms): 61 to 796 s each on 16 vCPUs (AMD EPYC).", "r²SCAN+rVV10 single point of a clean slab, with the search for lower states, in the DFT code (96 atoms): 1,718 s on 16 vCPUs (AMD EPYC).", "r²SCAN+rVV10 states of a free atom in the DFT code (1 atoms): 222 s on 8 vCPUs (AMD EPYC).", "RPBE single point of a clean slab, with the search for lower states, in the DFT code (96 atoms): 978 s on 16 vCPUs (AMD EPYC).", "RPBE states of a free atom in the DFT code (1 atoms): 41 s on 8 vCPUs (AMD EPYC).", "PBEsol single point of a clean slab, with the search for lower states, in the DFT code (96 atoms): 1,102 s on 16 vCPUs (AMD EPYC).", "PBEsol states of a free atom in the DFT code (1 atoms): 65 s on 8 vCPUs (AMD EPYC)."]}